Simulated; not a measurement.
{"reaction": "Ir(CH2CHCH2)(CO)3 + CH3CH2I → Ir(CH2CHCH2)(C2H5)I(CO)3", "what": "Oxidative addition in the gas: the metal inserts into the C–I bond of CH3CH2I.", "abbreviations": {"CH2CHCH2": "allyl"}, "about": "One reaction of two uncharged molecules in the gas. The first is a precursor for atomic layer or chemical vapour deposition, a fragment of one or the product of its earlier exchanges, and the other a co-reactant, etchant, by-product or radical that it may meet. Such reactions run where doses overlap, and are only analogues of those on a surface. The reaction was listed by rule, so the same pair may react faster in another way, and its molecules may never have been made. Each is taken as a monomer, though some, such as BH3 and many of Al's, dimerise. Formulas show which atoms are joined, and no multiple bonds.", "method": {"program": "PySCF 2.15.1, in Gaussian basis sets with density fitting. Elements beyond Kr have scalar-relativistic core potentials, and lighter ones no relativity.", "search": "The learned potential OrbMol-v2 searched each molecule's shapes, conformers and spins. It sought the path from random guesses with the bonds half made, and by drawing the free molecules together, and followed each saddle down on both sides. Isomers of one complex are taken to interconvert freely.", "structures": "The lowest few forms of each molecule and the lowest path's saddles were relaxed in ωB97X-D3(BJ), in def2-TZVP with def2-SVP on C and H. So were that path's intermediates, and the reactants' complex and the deepest one where the potential binds them by over 34 kJ/mol, in one whole spin. That functional also gave the harmonic vibrations (by finite differences), the dipoles, the Mayer bond orders and the Hirshfeld charges, whose free atoms are spherical, spin-restricted Hartree–Fock ones.", "energies": "Single points on those structures in def2-TZVPD, with no counterpoise correction. ωB97M-V is the main method, and each molecule has the spin that is lowest in it. Open shells are unrestricted, and so is a singlet saddle, pair's complex or molecule with a partly filled d shell, where ωB97X-D3(BJ) finds that lower. Those states were tested for stability only in that functional, from which the others start. The d⁰ molecules of Cr, Ru and Os were tested too, unless a doubt says otherwise, but are taken as open shells only where all four functionals prefer that by 8 kJ/mol or more, since exact exchange favours it. Other singlet molecules are restricted and untested. r²SCAN has no exact exchange, and usually puts barriers too low. Spin–orbit coupling is left out, but for the levels of free O, OH and halogen atoms, which are from separate first-order PBE0 runs in our DFT code.", "thermal_terms": "Ideal gases at 1 bar, of rigid rotors with unscaled harmonic vibrations, each in one conformer. The entropy of modes under about 100 cm⁻¹ is damped by Grimme's formula. All the methods share these terms.", "rates": "Transition-state theory from the free reactants over each saddle, with Eckart's tunnelling. That is in series with their meeting, as hard spheres 5 Å across, and with the products' parting, by detailed balance with such a meeting (or for a single product, with its falling apart at kT/h). They're forward rates, in the limit of high pressure, with any complex in a steady state. An error of 10 kJ/mol changes one eightfold at 300 °C. The shared entropies' error can be tenfold too, and isn't in the spread."}, "known_errors": ["Against measurements on small molecules, ωB97M-V missed three of our five marks. Its reaction enthalpies are off by 7 kJ/mol on average (8%) in 27 cases with no transition metal, which passed, and by 20 (24%) in 14 with one, which missed. Its 16 rates of abstraction are off threefold on average, which passed. Its 12 other rates are off twentyfold, and their changes between like cases by 106%, which missed. The worst are its only two of transition metals: Ti(NMe2)4 with NH3 is ten million times too slow, for no known reason, and Fe(CO)4 with H2, which changes spin, 20,000 times too fast. Its 20 activation energies are off by 7 kJ/mol (42%), which missed. In that order CCSD(T), which lacks that Ti case, is off by 6%, 16%, elevenfold, eightfold and 21%. Four more cases have no calculated rate. Nearly all the rates are of silanes and germanes, and none is of Mo, W, Ru, Rh or Ir, nor of an exchange between centres, a silylation, an addition to an oxo or a transfer of O.", "In 47 random cases with a rate, most of them small, a separate search from other random starts gave one over ten times higher in 1 (2%), by 300,000 times, and over ten times lower in 2.", "DFT refines only the potential's lowest saddle for a stage, unless that fails. "], "molecules": {"Ir(CH2CHCH2)(CO)3": {"spin": "singlet", "charges_e": ["Ir +0.07"], "dipole_D": 1.85, "symmetry_number": 1}, "CH3CH2I": {"spin": "singlet", "reacting_bonds": ["C–I 2.13 Å, order 1.03"], "charges_e": ["C -0.08"], "dipole_D": 1.91, "symmetry_number": 1}, "Ir(CH2CHCH2)(C2H5)I(CO)3": {"spin": "singlet", "reacting_bonds": ["Ir–C 2.15 Å, order 0.79", "Ir–I 2.71 Å, order 0.67"], "charges_e": ["Ir +0.15"], "dipole_D": 3.75, "symmetry_number": 1}}, "the_parted_bond_in_the_product": "C–I 3.44 Å, order 0.03", "reaction_enthalpy_at_298_K_kJ_mol": {"ωB97M-V": -50.0, "PW6B95-D3(BJ)": -38.4, "PBE0-D3(BJ)": -38.4, "r²SCAN-D4": -36.4, "range": "13.6 kJ/mol, 33% of their mean size", "signs": "agree"}, "of_which_zero_point_kJ_mol": 4.7, "reaction_entropy_at_298_K_J_mol_K": -169.5, "ωB97M-V_reaction_free_energy_at_1_bar_kJ_mol": {"100 °C": 14.2, "200 °C": 32.4, "300 °C": 50.6, "400 °C": 68.8}, "paths": [{"whole_spin": "singlet", "tries": 216, "path": "The lowest found. A lower one may exist.", "stages": [{"saddle_between": "the reactants' complex and the product, by descents in DFT", "imaginary_mode_cm-1": "436i", "enthalpy_over_the_free_reactants_at_298_K_kJ_mol": {"ωB97M-V": 173.3, "PW6B95-D3(BJ)": 157.4, "PBE0-D3(BJ)": 161.5, "r²SCAN-D4": 150.7, "range": "22.6 kJ/mol, 14% of their mean size", "signs": "agree"}, "of_which_zero_point_kJ_mol": -3.4, "entropy_at_298_K_J_mol_K": -168.0, "parting": ["C–I 2.63 Å, order 0.57"], "forming": ["Ir–C 2.78 Å, order 0.29", "Ir–I 2.74 Å, order 0.47"], "charge_on_the_first_reactants_atoms_e": -0.05, "structure_Å": "Ir 0.00 0.00 0.00; C -1.32 -0.16 -1.70; H -0.71 -0.22 -2.62; H -1.91 0.76 -1.76; C -2.23 -1.34 -1.63; H -1.75 -2.33 -1.73; C -3.55 -1.29 -1.46; H -4.08 -0.34 -1.35; H -4.16 -2.21 -1.43; C 0.58 1.66 -0.83; O 1.00 2.55 -1.40; C 1.09 0.15 1.61; O 1.69 0.23 2.57; C 0.74 -1.65 -0.60; O 1.24 -2.58 -1.03; C -3.08 -1.73 2.00; H -3.69 -1.64 1.09; H -3.14 -2.78 2.33; H -3.49 -1.08 2.78; C -1.63 -1.46 1.72; H -1.22 -2.17 1.01; H -0.99 -1.31 2.59; I -2.09 1.11 1.38"}]}], "rates": {"°C": [100, 200, 300, 400], "log10_rate_constant_cm3_per_molecule_and_s": {"ωB97M-V": [-39.5, -34.3, -30.9, -28.5], "PW6B95-D3(BJ)": [-37.3, -32.6, -29.5, -27.3], "PBE0-D3(BJ)": [-37.9, -33.0, -29.9, -27.6], "r²SCAN-D4": [-36.4, -31.9, -28.9, -26.8], "range": [3.1, 2.4, 2.0, 1.7]}, "ωB97M-V_log10_chance_per_collision": [-29.9, -24.7, -21.4, -19.0], "ωB97M-V_limited_at_300_°C_by": "a saddle", "ωB97M-V_tunnelling_factor_at_the_highest_saddle": [1.1, 1.1, 1.1, 1.0]}, "doubts": ["A single product has to lose its energy in collisions, so at a reactor's low pressure the rate can be far lower, or the product may fall apart in another way.", "Only side-on paths were sought, and none by attack on the carbon's back or by radicals."], "run_times": ["search over shapes, conformers and spins, with the learned potential OrbMol-v2, 3 runs (8 to 23 atoms): 19 to 388 s each on 4 vCPUs (AMD EPYC).", "ωB97X-D3(BJ) relaxations and vibrations, and single points in four functionals, in PySCF (15 atoms): 1,408 s on 8 vCPUs (AMD EPYC).", "ωB97X-D3(BJ) relaxations and vibrations, and single points in four functionals, in PySCF (8 atoms): 100 s on 4 vCPUs (AMD EPYC).", "ωB97X-D3(BJ) relaxations and vibrations, and single points in four functionals, in PySCF (23 atoms): 5,693 s on 16 vCPUs (Intel Xeon).", "search for a reaction's path, with the learned potential OrbMol-v2, 2 runs (23 atoms): 1,087 to 1,853 s each on 16 vCPUs (AMD EPYC).", "ωB97X-D3(BJ) saddle search and vibrations, and single points in four functionals, in PySCF (23 atoms): 5,218 s on 16 vCPUs (AMD EPYC)."]}